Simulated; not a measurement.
{"series": "Thermal ALD from Rh(CH2CHCHCH2)Cp and O2 and then H2", "what_changes": "the film or its face", "about": "These values are gathered from the members' own records, and the series may have further members that aren't given here. A pair of members is compared in the methods that have both. The methods disagree on it if two put it in opposite orders, each by more than any stated margin, and it's otherwise too close to tell if one is within that margin. Signs are counted likewise. A percentage is null where the mean size is within the margin. Agreement between methods doesn't show that they're right.", "quantities": [{"quantity": "the lowest temperature at which the film grows, limited or not, in K", "methods_and_checks": ["Our own mean-field simulations of thermal ALD on one face of the film, every 25 °C from 50 to 650 °C, with rate constants from plane-wave DFT: rev-vdW-DF2's structures and vibrations, and each functional's single points. Doses are 10 Pa of the precursor for 2 s and 100 Pa of each co-reactant for 10 s. optB88-vdW is close kin to rev-vdW-DF2, and RPBE has no dispersion, which can give a molecule a false barrier to landing. The model has only the film's own surface and buries free carbon only where a quantity says so, so it can miss the decomposition that ends a real window. It assumes that by-products never return, so that an uphill cycle can run, that a dose of Si or B limits itself, and that just one layer of a compound film can react in a cycle, and mixes freely. It also assumes that H and a co-reactant's own species don't crowd the precursor's, though in DFT's layers they do. Many windows rest on that, so a note gives rev-vdW-DF2's value with shared crowding where it differs. Each cycle has its own list of steps, whose choice can change a carbon-bearing precursor's growth hundreds of times, and decide whether there is any. A full layer can jam, since a step's products need their whole size in it, which can give a false lack of growth. Growth can be very sensitive to those sizes: making one residue 7% smaller cut one cycle's a hundredfold, and giving fragments that differ only in H their own sizes, in place of one, moved some onsets by over 200 K, in several functionals alike. Growth counts as the film's where it's near its composition, the precursor doesn't go on depositing with its residues, and no one foreign solid stays favoured, with over one atom a nm² of its foreign elements on the face, through all the doses (in unlimited growth, the precursor's) of the last cycle, or of most of the last ones where they swing. One usually is after some dose, so a real film may be impure. Growth doesn't count as self-limited where a longer dose of the precursor, or of a co-reactant with Al or Zn, was found to raise the deposit steeply, to several layers. All four functionals put every checked deposition from a halide, a carbonyl or RuO4 too far uphill, by about half of its enthalpy's mean size, so a lack of growth, or etching, may be false even where they agree. This model missed our pass mark against published processes (70% of each outcome right, and temperatures within 50 K, better than guessing their median and 75% in order). So did an earlier version, whose cases guided its changes. It ran at its own doses, on flat faces, and is fitted to no case, but wasn't built blind to any. Growth counted, self-limited or not, at any temperature that the paper tried, unless one foreign solid stayed favoured. The figures are rev-vdW-DF2's. Its new cases are too few for a pass. Of 6 processes that grew the metal, it grew it in 3, but all of those are just old cases with one more dose. In 6 that grew an oxide or a nitride, it grew no metal, but nothing else either. For 7 precursors, its temperatures of decomposition were a mean 219 K from the published ones (42% of the absolute temperature; +162 K with its sign), or 120 K (23%; +40 K) if their carbon can become graphite, against 85 K for guessing their median. Many of the published ones are only upper bounds, and one is disputed. On the old cases, which are no test of the changes, it grew the metal in 19 of the 24 that did (RPBE in 4, and rev-vdW-DF2 in 2 if every adsorbate crowds every other), and wrongly in 3 of the 11 that didn't. It was off by 78 K (16%; +58 K) in 18 lowest reported temperatures of growth, against 47 K for guessing, and by 267 K (50%; +255 K) in 8 of decomposition, or 126 K (24%; +37 K) with graphite, against 86 K. Temperatures outside 50 to 650 °C count as those ends, and without graphite 9 of the 15 precursors didn't decompose below 650 °C. Most of the processes that grew the metal burn the ligands of Ru, Rh or Ir, and none confirms the model's growth from a chloride, or of a silicide or an aluminide. The model also missed our pass mark on published processes for Co, Cu, Ni, Pt, W and four nitrides, with no silicide or aluminide among them. They were listed beforehand, but the model was then changed after runs on closely related cycles, and a few weren't calculated. In rev-vdW-DF2 it grew the metal in 13 of 15 that did (7 if every adsorbate crowds every other, and 4 in RPBE), though two of those were only a Cu precursor's own decomposition. The count stayed at 13 until more of nitrogen's steps were added, which made it 14, but that came after these results had been seen, so the gain is no test. It grew the metal in just 2 of 12 more that had been set aside as poorer tests. It grew a conducting nitride in 2 of 10 that did, and only from 450 °C. Of 28 that gave an oxide, another nitride or nothing, it wrongly grew the conductor in 11 (4 with that crowding), and nothing in 14. With O₂ or O₃ as the only co-reactant, all 12 processes of Co, Cu, Ni and W really gave oxides, but it gave the metal in 7. It was off by a mean 122 K (23% of the absolute temperature; +89 K with its sign) in 11 lowest reported temperatures of growth, most of all on the nitrides, against 79 K for guessing their median. In 11 temperatures of decomposition, many only bounds and none on Cu or Ni, it was off by 264 K (51%; +264 K), or 135 K (26%; +84 K) with graphite, against 66 K. Those figures count as 650 °C the 2 that didn't grow below that, and the 7 that didn't decompose (1 with graphite)."], "members": [{"member": "Rh(100)", "note": "Perhaps lower in rev-vdW-DF2, r²SCAN+rVV10 and optB88-vdW. With shared crowding, 498 K. At 250 °C rev-vdW-DF2 favours solid C after Rh(CH2CHCHCH2)Cp, by 0.95 eV an atom; and RhO2 after O2, by 0.48 eV an atom. The model keeps such atoms on top, for another dose to remove, so a real film may be less pure, or that solid. As the precursor lands, a ligand already lets go of much of its hold on the metal, so its binding includes that, and its first barriers aren't those of the whole molecule. Whether a search finds such a form is partly chance, and can make similar precursors' binding differ by over 2 eV. The precursor's carbon has no sink in the model's main runs, so any that stays shuts the face, and limits the growth by assumption. A lack of deposition by the precursor alone, or a window's upper end, is therefore no sign that it's stable. In the other limit, if its carbon can also become graphite with no barrier, which may be too easy, the precursor alone first goes on depositing at 275 °C in rev-vdW-DF2. Only bare C atoms and chains become graphite, so any other fragments can jam the face, and delay that by over 100 K. RhO2 leaves as fast as its vapour pressure in the model allows at 350 to 425 °C in RPBE. That rate is an upper bound, and the pressure can be several powers of ten off, so any etching, onset or end of growth there is unsure. Up to 400 °C the film is etched as RhO2 in only some functionals (400 °C in RPBE), so that may be their error. At 400 °C that gas's vapour pressure is about 1e-16 Pa in rev-vdW-DF2, 1e-21 Pa in r²SCAN+rVV10, 1e-17 Pa in optB88-vdW and 1e-4 Pa in RPBE. Near or below the simulated amounts of O*, DFT's layers rebuild the face or react, so their saturation is unsure, and a real face may go on reacting.", "rev-vdW-DF2": 323.0, "r²SCAN+rVV10": 323.0, "optB88-vdW": 323.0, "RPBE": 398.0}, {"member": "Rh(111)", "note": "Perhaps lower in RPBE. With shared crowding, 573 K. At 250 °C rev-vdW-DF2 favours solid C after Rh(CH2CHCHCH2)Cp, by 0.92 eV an atom; and RhO2 after O2, by 0.38 eV an atom. The model keeps such atoms on top, for another dose to remove, so a real film may be less pure, or that solid. As the precursor lands, a ligand already lets go of much of its hold on the metal, so its binding includes that, and its first barriers aren't those of the whole molecule. Whether a search finds such a form is partly chance, and can make similar precursors' binding differ by over 2 eV. The precursor's carbon has no sink in the model's main runs, so any that stays shuts the face, and limits the growth by assumption. A lack of deposition by the precursor alone, or a window's upper end, is therefore no sign that it's stable. In the other limit, if its carbon can also become graphite with no barrier, which may be too easy, the precursor alone first goes on depositing at 450 °C in rev-vdW-DF2. Only bare C atoms and chains become graphite, so any other fragments can jam the face, and delay that by over 100 K. RhO2 leaves as fast as its vapour pressure in the model allows at 350 to 400 °C in RPBE. That rate is an upper bound, and the pressure can be several powers of ten off, so any etching, onset or end of growth there is unsure. Up to 400 °C the film is etched as RhO2 in only some functionals (400 °C in RPBE), so that may be their error. At 400 °C that gas's vapour pressure is about 1e-16 Pa in rev-vdW-DF2, 1e-21 Pa in r²SCAN+rVV10, 1e-17 Pa in optB88-vdW and 1e-4 Pa in RPBE.", "rev-vdW-DF2": 373.0, "r²SCAN+rVV10": 423.0, "optB88-vdW": 423.0, "RPBE": 323.0}, {"member": "Rh(211)", "note": "Perhaps lower in RPBE. With shared crowding, 448 K. At 275 °C rev-vdW-DF2 favours solid C after Rh(CH2CHCHCH2)Cp, by 1.10 eV an atom; and RhO2 after O2, by 0.46 eV an atom. The model keeps such atoms on top, for another dose to remove, so a real film may be less pure, or that solid. In the model all sites are alike, and each fragment and top has the best place that was found, so on this face every site can act as the step's edge, and the terraces have no paths of their own. As the precursor lands, a ligand already lets go of much of its hold on the metal, so its binding includes that, and its first barriers aren't those of the whole molecule. Whether a search finds such a form is partly chance, and can make similar precursors' binding differ by over 2 eV. The precursor's carbon has no sink in the model's main runs, so any that stays shuts the face, and limits the growth by assumption. A lack of deposition by the precursor alone, or a window's upper end, is therefore no sign that it's stable. In the other limit, if its carbon can also become graphite with no barrier, which may be too easy, the precursor alone first goes on depositing at 325 °C in rev-vdW-DF2. Only bare C atoms and chains become graphite, so any other fragments can jam the face, and delay that by over 100 K. RhO2 leaves as fast as its vapour pressure in the model allows at 350 to 425 °C in RPBE. That rate is an upper bound, and the pressure can be several powers of ten off, so any etching, onset or end of growth there is unsure. At 200 to 225 °C in rev-vdW-DF2; 225 to 250 °C in r²SCAN+rVV10; 225 °C in optB88-vdW; 50 °C in RPBE the cycles don't settle, but swing, and their mean is given. Such swings need the model's uniform layer, and may not be real. Near or below the simulated amounts of O*, DFT's layers rebuild the face or react, so their saturation is unsure, and a real face may go on reacting.", "rev-vdW-DF2": 423.0, "r²SCAN+rVV10": 423.0, "optB88-vdW": 448.0, "RPBE": 323.0}], "agreement": {"margin": 25.0, "all methods but RPBE": {"on_each_member's_sign": {"agree": 3, "disagree": 0}, "on_each_pair's_order": {"agree": 2, "disagree": 0, "too_close_to_tell": 1}}, "all methods": {"on_each_member's_sign": {"agree": 3, "disagree": 0}, "on_each_pair's_order": {"agree": 0, "disagree": 2, "too_close_to_tell": 1}}, "r²SCAN+rVV10 against rev-vdW-DF2": {"on_each_member's_sign": {"agree": 3, "disagree": 0}, "on_each_pair's_order": {"agree": 2, "disagree": 0, "too_close_to_tell": 1}, "mean_difference": 16.7, "mean_absolute_difference_as_percent_of_the_mean_size": 4.5, "mean_absolute_difference_in_changes_between_members_as_percent_of_their_mean_size": 50.0}, "optB88-vdW against rev-vdW-DF2": {"on_each_member's_sign": {"agree": 3, "disagree": 0}, "on_each_pair's_order": {"agree": 2, "disagree": 0, "too_close_to_tell": 1}, "mean_difference": 25.0, "mean_absolute_difference_as_percent_of_the_mean_size": 6.7, "mean_absolute_difference_in_changes_between_members_as_percent_of_their_mean_size": 50.0}, "RPBE against rev-vdW-DF2": {"on_each_member's_sign": {"agree": 3, "disagree": 0}, "on_each_pair's_order": {"agree": 0, "disagree": 2, "too_close_to_tell": 1}, "mean_difference": -25.0, "mean_absolute_difference_as_percent_of_the_mean_size": 20.1, "mean_absolute_difference_in_changes_between_members_as_percent_of_their_mean_size": 175.0}}}, {"quantity": "the lowest temperature at which one dose of the precursor by itself leaves a C atom a nm² in broken ligands, in K", "methods_and_checks": ["Our own mean-field simulations of thermal ALD on one face of the film, every 25 °C from 50 to 650 °C, with rate constants from plane-wave DFT: rev-vdW-DF2's structures and vibrations, and each functional's single points. Doses are 10 Pa of the precursor for 2 s and 100 Pa of each co-reactant for 10 s. optB88-vdW is close kin to rev-vdW-DF2, and RPBE has no dispersion, which can give a molecule a false barrier to landing. The model has only the film's own surface and buries free carbon only where a quantity says so, so it can miss the decomposition that ends a real window. It assumes that by-products never return, so that an uphill cycle can run, that a dose of Si or B limits itself, and that just one layer of a compound film can react in a cycle, and mixes freely. It also assumes that H and a co-reactant's own species don't crowd the precursor's, though in DFT's layers they do. Many windows rest on that, so a note gives rev-vdW-DF2's value with shared crowding where it differs. Each cycle has its own list of steps, whose choice can change a carbon-bearing precursor's growth hundreds of times, and decide whether there is any. A full layer can jam, since a step's products need their whole size in it, which can give a false lack of growth. Growth can be very sensitive to those sizes: making one residue 7% smaller cut one cycle's a hundredfold, and giving fragments that differ only in H their own sizes, in place of one, moved some onsets by over 200 K, in several functionals alike. Growth counts as the film's where it's near its composition, the precursor doesn't go on depositing with its residues, and no one foreign solid stays favoured, with over one atom a nm² of its foreign elements on the face, through all the doses (in unlimited growth, the precursor's) of the last cycle, or of most of the last ones where they swing. One usually is after some dose, so a real film may be impure. Growth doesn't count as self-limited where a longer dose of the precursor, or of a co-reactant with Al or Zn, was found to raise the deposit steeply, to several layers. All four functionals put every checked deposition from a halide, a carbonyl or RuO4 too far uphill, by about half of its enthalpy's mean size, so a lack of growth, or etching, may be false even where they agree. This model missed our pass mark against published processes (70% of each outcome right, and temperatures within 50 K, better than guessing their median and 75% in order). So did an earlier version, whose cases guided its changes. It ran at its own doses, on flat faces, and is fitted to no case, but wasn't built blind to any. Growth counted, self-limited or not, at any temperature that the paper tried, unless one foreign solid stayed favoured. The figures are rev-vdW-DF2's. Its new cases are too few for a pass. Of 6 processes that grew the metal, it grew it in 3, but all of those are just old cases with one more dose. In 6 that grew an oxide or a nitride, it grew no metal, but nothing else either. For 7 precursors, its temperatures of decomposition were a mean 219 K from the published ones (42% of the absolute temperature; +162 K with its sign), or 120 K (23%; +40 K) if their carbon can become graphite, against 85 K for guessing their median. Many of the published ones are only upper bounds, and one is disputed. On the old cases, which are no test of the changes, it grew the metal in 19 of the 24 that did (RPBE in 4, and rev-vdW-DF2 in 2 if every adsorbate crowds every other), and wrongly in 3 of the 11 that didn't. It was off by 78 K (16%; +58 K) in 18 lowest reported temperatures of growth, against 47 K for guessing, and by 267 K (50%; +255 K) in 8 of decomposition, or 126 K (24%; +37 K) with graphite, against 86 K. Temperatures outside 50 to 650 °C count as those ends, and without graphite 9 of the 15 precursors didn't decompose below 650 °C. Most of the processes that grew the metal burn the ligands of Ru, Rh or Ir, and none confirms the model's growth from a chloride, or of a silicide or an aluminide. The model also missed our pass mark on published processes for Co, Cu, Ni, Pt, W and four nitrides, with no silicide or aluminide among them. They were listed beforehand, but the model was then changed after runs on closely related cycles, and a few weren't calculated. In rev-vdW-DF2 it grew the metal in 13 of 15 that did (7 if every adsorbate crowds every other, and 4 in RPBE), though two of those were only a Cu precursor's own decomposition. The count stayed at 13 until more of nitrogen's steps were added, which made it 14, but that came after these results had been seen, so the gain is no test. It grew the metal in just 2 of 12 more that had been set aside as poorer tests. It grew a conducting nitride in 2 of 10 that did, and only from 450 °C. Of 28 that gave an oxide, another nitride or nothing, it wrongly grew the conductor in 11 (4 with that crowding), and nothing in 14. With O₂ or O₃ as the only co-reactant, all 12 processes of Co, Cu, Ni and W really gave oxides, but it gave the metal in 7. It was off by a mean 122 K (23% of the absolute temperature; +89 K with its sign) in 11 lowest reported temperatures of growth, most of all on the nitrides, against 79 K for guessing their median. In 11 temperatures of decomposition, many only bounds and none on Cu or Ni, it was off by 264 K (51%; +264 K), or 135 K (26%; +84 K) with graphite, against 66 K. Those figures count as 650 °C the 2 that didn't grow below that, and the 7 that didn't decompose (1 with graphite)."], "members": [{"member": "Rh(100)", "note": "Perhaps lower in rev-vdW-DF2, r²SCAN+rVV10, optB88-vdW and RPBE. As the precursor lands, a ligand already lets go of much of its hold on the metal, so its binding includes that, and its first barriers aren't those of the whole molecule. Whether a search finds such a form is partly chance, and can make similar precursors' binding differ by over 2 eV. The precursor's carbon has no sink in the model's main runs, so any that stays shuts the face, and limits the growth by assumption. A lack of deposition by the precursor alone, or a window's upper end, is therefore no sign that it's stable. In the other limit, if its carbon can also become graphite with no barrier, which may be too easy, the precursor alone first goes on depositing at 275 °C in rev-vdW-DF2. Only bare C atoms and chains become graphite, so any other fragments can jam the face, and delay that by over 100 K.", "rev-vdW-DF2": 323.0, "r²SCAN+rVV10": 323.0, "optB88-vdW": 323.0, "RPBE": 323.0}, {"member": "Rh(111)", "note": "Perhaps lower in rev-vdW-DF2, r²SCAN+rVV10, optB88-vdW and RPBE. As the precursor lands, a ligand already lets go of much of its hold on the metal, so its binding includes that, and its first barriers aren't those of the whole molecule. Whether a search finds such a form is partly chance, and can make similar precursors' binding differ by over 2 eV. The precursor's carbon has no sink in the model's main runs, so any that stays shuts the face, and limits the growth by assumption. A lack of deposition by the precursor alone, or a window's upper end, is therefore no sign that it's stable. In the other limit, if its carbon can also become graphite with no barrier, which may be too easy, the precursor alone first goes on depositing at 450 °C in rev-vdW-DF2. Only bare C atoms and chains become graphite, so any other fragments can jam the face, and delay that by over 100 K.", "rev-vdW-DF2": 323.0, "r²SCAN+rVV10": 323.0, "optB88-vdW": 323.0, "RPBE": 323.0}, {"member": "Rh(211)", "note": "Perhaps lower in rev-vdW-DF2, r²SCAN+rVV10 and optB88-vdW. In the model all sites are alike, and each fragment and top has the best place that was found, so on this face every site can act as the step's edge, and the terraces have no paths of their own. As the precursor lands, a ligand already lets go of much of its hold on the metal, so its binding includes that, and its first barriers aren't those of the whole molecule. Whether a search finds such a form is partly chance, and can make similar precursors' binding differ by over 2 eV. The precursor's carbon has no sink in the model's main runs, so any that stays shuts the face, and limits the growth by assumption. A lack of deposition by the precursor alone, or a window's upper end, is therefore no sign that it's stable. In the other limit, if its carbon can also become graphite with no barrier, which may be too easy, the precursor alone first goes on depositing at 325 °C in rev-vdW-DF2. Only bare C atoms and chains become graphite, so any other fragments can jam the face, and delay that by over 100 K.", "rev-vdW-DF2": 323.0, "r²SCAN+rVV10": 323.0, "optB88-vdW": 323.0, "RPBE": 348.0}], "agreement": {"margin": 25.0, "all methods but RPBE": {"on_each_member's_sign": {"agree": 3, "disagree": 0}, "on_each_pair's_order": {"agree": 0, "disagree": 0, "too_close_to_tell": 3}}, "all methods": {"on_each_member's_sign": {"agree": 3, "disagree": 0}, "on_each_pair's_order": {"agree": 0, "disagree": 0, "too_close_to_tell": 3}}, "r²SCAN+rVV10 against rev-vdW-DF2": {"on_each_member's_sign": {"agree": 3, "disagree": 0}, "on_each_pair's_order": {"agree": 0, "disagree": 0, "too_close_to_tell": 3}, "mean_difference": 0.0, "mean_absolute_difference_as_percent_of_the_mean_size": 0.0, "mean_absolute_difference_in_changes_between_members_as_percent_of_their_mean_size": null}, "optB88-vdW against rev-vdW-DF2": {"on_each_member's_sign": {"agree": 3, "disagree": 0}, "on_each_pair's_order": {"agree": 0, "disagree": 0, "too_close_to_tell": 3}, "mean_difference": 0.0, "mean_absolute_difference_as_percent_of_the_mean_size": 0.0, "mean_absolute_difference_in_changes_between_members_as_percent_of_their_mean_size": null}, "RPBE against rev-vdW-DF2": {"on_each_member's_sign": {"agree": 3, "disagree": 0}, "on_each_pair's_order": {"agree": 0, "disagree": 0, "too_close_to_tell": 3}, "mean_difference": 8.33, "mean_absolute_difference_as_percent_of_the_mean_size": 2.6, "mean_absolute_difference_in_changes_between_members_as_percent_of_their_mean_size": null}}}, {"quantity": "the lowest temperature at which the precursor by itself goes on depositing if its carbon can also become graphite with no barrier, in K", "methods_and_checks": ["Our own mean-field simulations of thermal ALD on one face of the film, every 25 °C from 50 to 650 °C, with rate constants from plane-wave DFT: rev-vdW-DF2's structures and vibrations, and each functional's single points. Doses are 10 Pa of the precursor for 2 s and 100 Pa of each co-reactant for 10 s. optB88-vdW is close kin to rev-vdW-DF2, and RPBE has no dispersion, which can give a molecule a false barrier to landing. The model has only the film's own surface and buries free carbon only where a quantity says so, so it can miss the decomposition that ends a real window. It assumes that by-products never return, so that an uphill cycle can run, that a dose of Si or B limits itself, and that just one layer of a compound film can react in a cycle, and mixes freely. It also assumes that H and a co-reactant's own species don't crowd the precursor's, though in DFT's layers they do. Many windows rest on that, so a note gives rev-vdW-DF2's value with shared crowding where it differs. Each cycle has its own list of steps, whose choice can change a carbon-bearing precursor's growth hundreds of times, and decide whether there is any. A full layer can jam, since a step's products need their whole size in it, which can give a false lack of growth. Growth can be very sensitive to those sizes: making one residue 7% smaller cut one cycle's a hundredfold, and giving fragments that differ only in H their own sizes, in place of one, moved some onsets by over 200 K, in several functionals alike. Growth counts as the film's where it's near its composition, the precursor doesn't go on depositing with its residues, and no one foreign solid stays favoured, with over one atom a nm² of its foreign elements on the face, through all the doses (in unlimited growth, the precursor's) of the last cycle, or of most of the last ones where they swing. One usually is after some dose, so a real film may be impure. Growth doesn't count as self-limited where a longer dose of the precursor, or of a co-reactant with Al or Zn, was found to raise the deposit steeply, to several layers. All four functionals put every checked deposition from a halide, a carbonyl or RuO4 too far uphill, by about half of its enthalpy's mean size, so a lack of growth, or etching, may be false even where they agree. This model missed our pass mark against published processes (70% of each outcome right, and temperatures within 50 K, better than guessing their median and 75% in order). So did an earlier version, whose cases guided its changes. It ran at its own doses, on flat faces, and is fitted to no case, but wasn't built blind to any. Growth counted, self-limited or not, at any temperature that the paper tried, unless one foreign solid stayed favoured. The figures are rev-vdW-DF2's. Its new cases are too few for a pass. Of 6 processes that grew the metal, it grew it in 3, but all of those are just old cases with one more dose. In 6 that grew an oxide or a nitride, it grew no metal, but nothing else either. For 7 precursors, its temperatures of decomposition were a mean 219 K from the published ones (42% of the absolute temperature; +162 K with its sign), or 120 K (23%; +40 K) if their carbon can become graphite, against 85 K for guessing their median. Many of the published ones are only upper bounds, and one is disputed. On the old cases, which are no test of the changes, it grew the metal in 19 of the 24 that did (RPBE in 4, and rev-vdW-DF2 in 2 if every adsorbate crowds every other), and wrongly in 3 of the 11 that didn't. It was off by 78 K (16%; +58 K) in 18 lowest reported temperatures of growth, against 47 K for guessing, and by 267 K (50%; +255 K) in 8 of decomposition, or 126 K (24%; +37 K) with graphite, against 86 K. Temperatures outside 50 to 650 °C count as those ends, and without graphite 9 of the 15 precursors didn't decompose below 650 °C. Most of the processes that grew the metal burn the ligands of Ru, Rh or Ir, and none confirms the model's growth from a chloride, or of a silicide or an aluminide. The model also missed our pass mark on published processes for Co, Cu, Ni, Pt, W and four nitrides, with no silicide or aluminide among them. They were listed beforehand, but the model was then changed after runs on closely related cycles, and a few weren't calculated. In rev-vdW-DF2 it grew the metal in 13 of 15 that did (7 if every adsorbate crowds every other, and 4 in RPBE), though two of those were only a Cu precursor's own decomposition. The count stayed at 13 until more of nitrogen's steps were added, which made it 14, but that came after these results had been seen, so the gain is no test. It grew the metal in just 2 of 12 more that had been set aside as poorer tests. It grew a conducting nitride in 2 of 10 that did, and only from 450 °C. Of 28 that gave an oxide, another nitride or nothing, it wrongly grew the conductor in 11 (4 with that crowding), and nothing in 14. With O₂ or O₃ as the only co-reactant, all 12 processes of Co, Cu, Ni and W really gave oxides, but it gave the metal in 7. It was off by a mean 122 K (23% of the absolute temperature; +89 K with its sign) in 11 lowest reported temperatures of growth, most of all on the nitrides, against 79 K for guessing their median. In 11 temperatures of decomposition, many only bounds and none on Cu or Ni, it was off by 264 K (51%; +264 K), or 135 K (26%; +84 K) with graphite, against 66 K. Those figures count as 650 °C the 2 that didn't grow below that, and the 7 that didn't decompose (1 with graphite)."], "members": [{"member": "Rh(100)", "note": "As the precursor lands, a ligand already lets go of much of its hold on the metal, so its binding includes that, and its first barriers aren't those of the whole molecule. Whether a search finds such a form is partly chance, and can make similar precursors' binding differ by over 2 eV. The precursor's carbon has no sink in the model's main runs, so any that stays shuts the face, and limits the growth by assumption. A lack of deposition by the precursor alone, or a window's upper end, is therefore no sign that it's stable. In the other limit, if its carbon can also become graphite with no barrier, which may be too easy, the precursor alone first goes on depositing at 275 °C in rev-vdW-DF2. Only bare C atoms and chains become graphite, so any other fragments can jam the face, and delay that by over 100 K.", "rev-vdW-DF2": 548.0, "r²SCAN+rVV10": 623.0, "optB88-vdW": 473.0, "RPBE": 473.0}, {"member": "Rh(111)", "note": "As the precursor lands, a ligand already lets go of much of its hold on the metal, so its binding includes that, and its first barriers aren't those of the whole molecule. Whether a search finds such a form is partly chance, and can make similar precursors' binding differ by over 2 eV. The precursor's carbon has no sink in the model's main runs, so any that stays shuts the face, and limits the growth by assumption. A lack of deposition by the precursor alone, or a window's upper end, is therefore no sign that it's stable. In the other limit, if its carbon can also become graphite with no barrier, which may be too easy, the precursor alone first goes on depositing at 450 °C in rev-vdW-DF2. Only bare C atoms and chains become graphite, so any other fragments can jam the face, and delay that by over 100 K.", "rev-vdW-DF2": 723.0, "r²SCAN+rVV10": 773.0, "optB88-vdW": 723.0, "RPBE": 648.0}, {"member": "Rh(211)", "note": "With shared crowding, 473 K. In the model all sites are alike, and each fragment and top has the best place that was found, so on this face every site can act as the step's edge, and the terraces have no paths of their own. As the precursor lands, a ligand already lets go of much of its hold on the metal, so its binding includes that, and its first barriers aren't those of the whole molecule. Whether a search finds such a form is partly chance, and can make similar precursors' binding differ by over 2 eV. The precursor's carbon has no sink in the model's main runs, so any that stays shuts the face, and limits the growth by assumption. A lack of deposition by the precursor alone, or a window's upper end, is therefore no sign that it's stable. In the other limit, if its carbon can also become graphite with no barrier, which may be too easy, the precursor alone first goes on depositing at 325 °C in rev-vdW-DF2. Only bare C atoms and chains become graphite, so any other fragments can jam the face, and delay that by over 100 K.", "rev-vdW-DF2": 598.0, "r²SCAN+rVV10": 648.0, "optB88-vdW": 623.0, "RPBE": 523.0}], "agreement": {"margin": 25.0, "all methods but RPBE": {"on_each_member's_sign": {"agree": 3, "disagree": 0}, "on_each_pair's_order": {"agree": 2, "disagree": 0, "too_close_to_tell": 1}}, "all methods": {"on_each_member's_sign": {"agree": 3, "disagree": 0}, "on_each_pair's_order": {"agree": 2, "disagree": 0, "too_close_to_tell": 1}}, "r²SCAN+rVV10 against rev-vdW-DF2": {"on_each_member's_sign": {"agree": 3, "disagree": 0}, "on_each_pair's_order": {"agree": 2, "disagree": 0, "too_close_to_tell": 1}, "mean_difference": 58.3, "mean_absolute_difference_as_percent_of_the_mean_size": 9.4, "mean_absolute_difference_in_changes_between_members_as_percent_of_their_mean_size": 14.3}, "optB88-vdW against rev-vdW-DF2": {"on_each_member's_sign": {"agree": 3, "disagree": 0}, "on_each_pair's_order": {"agree": 3, "disagree": 0}, "mean_difference": -16.7, "mean_absolute_difference_as_percent_of_the_mean_size": 5.4, "mean_absolute_difference_in_changes_between_members_as_percent_of_their_mean_size": 57.1}, "RPBE against rev-vdW-DF2": {"on_each_member's_sign": {"agree": 3, "disagree": 0}, "on_each_pair's_order": {"agree": 3, "disagree": 0}, "mean_difference": -75.0, "mean_absolute_difference_as_percent_of_the_mean_size": 12.0, "mean_absolute_difference_in_changes_between_members_as_percent_of_their_mean_size": 0.0}}}, {"quantity": "the width of the film's window of self-limited growth up to 400 °C, in K (25 for each temperature in it)", "methods_and_checks": ["Our own mean-field simulations of thermal ALD on one face of the film, every 25 °C from 50 to 650 °C, with rate constants from plane-wave DFT: rev-vdW-DF2's structures and vibrations, and each functional's single points. Doses are 10 Pa of the precursor for 2 s and 100 Pa of each co-reactant for 10 s. optB88-vdW is close kin to rev-vdW-DF2, and RPBE has no dispersion, which can give a molecule a false barrier to landing. The model has only the film's own surface and buries free carbon only where a quantity says so, so it can miss the decomposition that ends a real window. It assumes that by-products never return, so that an uphill cycle can run, that a dose of Si or B limits itself, and that just one layer of a compound film can react in a cycle, and mixes freely. It also assumes that H and a co-reactant's own species don't crowd the precursor's, though in DFT's layers they do. Many windows rest on that, so a note gives rev-vdW-DF2's value with shared crowding where it differs. Each cycle has its own list of steps, whose choice can change a carbon-bearing precursor's growth hundreds of times, and decide whether there is any. A full layer can jam, since a step's products need their whole size in it, which can give a false lack of growth. Growth can be very sensitive to those sizes: making one residue 7% smaller cut one cycle's a hundredfold, and giving fragments that differ only in H their own sizes, in place of one, moved some onsets by over 200 K, in several functionals alike. Growth counts as the film's where it's near its composition, the precursor doesn't go on depositing with its residues, and no one foreign solid stays favoured, with over one atom a nm² of its foreign elements on the face, through all the doses (in unlimited growth, the precursor's) of the last cycle, or of most of the last ones where they swing. One usually is after some dose, so a real film may be impure. Growth doesn't count as self-limited where a longer dose of the precursor, or of a co-reactant with Al or Zn, was found to raise the deposit steeply, to several layers. All four functionals put every checked deposition from a halide, a carbonyl or RuO4 too far uphill, by about half of its enthalpy's mean size, so a lack of growth, or etching, may be false even where they agree. This model missed our pass mark against published processes (70% of each outcome right, and temperatures within 50 K, better than guessing their median and 75% in order). So did an earlier version, whose cases guided its changes. It ran at its own doses, on flat faces, and is fitted to no case, but wasn't built blind to any. Growth counted, self-limited or not, at any temperature that the paper tried, unless one foreign solid stayed favoured. The figures are rev-vdW-DF2's. Its new cases are too few for a pass. Of 6 processes that grew the metal, it grew it in 3, but all of those are just old cases with one more dose. In 6 that grew an oxide or a nitride, it grew no metal, but nothing else either. For 7 precursors, its temperatures of decomposition were a mean 219 K from the published ones (42% of the absolute temperature; +162 K with its sign), or 120 K (23%; +40 K) if their carbon can become graphite, against 85 K for guessing their median. Many of the published ones are only upper bounds, and one is disputed. On the old cases, which are no test of the changes, it grew the metal in 19 of the 24 that did (RPBE in 4, and rev-vdW-DF2 in 2 if every adsorbate crowds every other), and wrongly in 3 of the 11 that didn't. It was off by 78 K (16%; +58 K) in 18 lowest reported temperatures of growth, against 47 K for guessing, and by 267 K (50%; +255 K) in 8 of decomposition, or 126 K (24%; +37 K) with graphite, against 86 K. Temperatures outside 50 to 650 °C count as those ends, and without graphite 9 of the 15 precursors didn't decompose below 650 °C. Most of the processes that grew the metal burn the ligands of Ru, Rh or Ir, and none confirms the model's growth from a chloride, or of a silicide or an aluminide. The model also missed our pass mark on published processes for Co, Cu, Ni, Pt, W and four nitrides, with no silicide or aluminide among them. They were listed beforehand, but the model was then changed after runs on closely related cycles, and a few weren't calculated. In rev-vdW-DF2 it grew the metal in 13 of 15 that did (7 if every adsorbate crowds every other, and 4 in RPBE), though two of those were only a Cu precursor's own decomposition. The count stayed at 13 until more of nitrogen's steps were added, which made it 14, but that came after these results had been seen, so the gain is no test. It grew the metal in just 2 of 12 more that had been set aside as poorer tests. It grew a conducting nitride in 2 of 10 that did, and only from 450 °C. Of 28 that gave an oxide, another nitride or nothing, it wrongly grew the conductor in 11 (4 with that crowding), and nothing in 14. With O₂ or O₃ as the only co-reactant, all 12 processes of Co, Cu, Ni and W really gave oxides, but it gave the metal in 7. It was off by a mean 122 K (23% of the absolute temperature; +89 K with its sign) in 11 lowest reported temperatures of growth, most of all on the nitrides, against 79 K for guessing their median. In 11 temperatures of decomposition, many only bounds and none on Cu or Ni, it was off by 264 K (51%; +264 K), or 135 K (26%; +84 K) with graphite, against 66 K. Those figures count as 650 °C the 2 that didn't grow below that, and the 7 that didn't decompose (1 with graphite)."], "members": [{"member": "Rh(100)", "note": "With shared crowding, 200 K. The precursor's own deposition leaves 175 K of rev-vdW-DF2's window if its carbon can also become graphite with no barrier. At 250 °C rev-vdW-DF2 favours solid C after Rh(CH2CHCHCH2)Cp, by 0.95 eV an atom; and RhO2 after O2, by 0.48 eV an atom. The model keeps such atoms on top, for another dose to remove, so a real film may be less pure, or that solid. As the precursor lands, a ligand already lets go of much of its hold on the metal, so its binding includes that, and its first barriers aren't those of the whole molecule. Whether a search finds such a form is partly chance, and can make similar precursors' binding differ by over 2 eV. The precursor's carbon has no sink in the model's main runs, so any that stays shuts the face, and limits the growth by assumption. A lack of deposition by the precursor alone, or a window's upper end, is therefore no sign that it's stable. In the other limit, if its carbon can also become graphite with no barrier, which may be too easy, the precursor alone first goes on depositing at 275 °C in rev-vdW-DF2. Only bare C atoms and chains become graphite, so any other fragments can jam the face, and delay that by over 100 K. RhO2 leaves as fast as its vapour pressure in the model allows at 350 to 425 °C in RPBE. That rate is an upper bound, and the pressure can be several powers of ten off, so any etching, onset or end of growth there is unsure. Up to 400 °C the film is etched as RhO2 in only some functionals (400 °C in RPBE), so that may be their error. At 400 °C that gas's vapour pressure is about 1e-16 Pa in rev-vdW-DF2, 1e-21 Pa in r²SCAN+rVV10, 1e-17 Pa in optB88-vdW and 1e-4 Pa in RPBE. Near or below the simulated amounts of O*, DFT's layers rebuild the face or react, so their saturation is unsure, and a real face may go on reacting.", "rev-vdW-DF2": 325.0, "optB88-vdW": 300.0, "RPBE": 275.0}, {"member": "Rh(111)", "note": "With shared crowding, 125 K. At 250 °C rev-vdW-DF2 favours solid C after Rh(CH2CHCHCH2)Cp, by 0.92 eV an atom; and RhO2 after O2, by 0.38 eV an atom. The model keeps such atoms on top, for another dose to remove, so a real film may be less pure, or that solid. As the precursor lands, a ligand already lets go of much of its hold on the metal, so its binding includes that, and its first barriers aren't those of the whole molecule. Whether a search finds such a form is partly chance, and can make similar precursors' binding differ by over 2 eV. The precursor's carbon has no sink in the model's main runs, so any that stays shuts the face, and limits the growth by assumption. A lack of deposition by the precursor alone, or a window's upper end, is therefore no sign that it's stable. In the other limit, if its carbon can also become graphite with no barrier, which may be too easy, the precursor alone first goes on depositing at 450 °C in rev-vdW-DF2. Only bare C atoms and chains become graphite, so any other fragments can jam the face, and delay that by over 100 K. RhO2 leaves as fast as its vapour pressure in the model allows at 350 to 400 °C in RPBE. That rate is an upper bound, and the pressure can be several powers of ten off, so any etching, onset or end of growth there is unsure. Up to 400 °C the film is etched as RhO2 in only some functionals (400 °C in RPBE), so that may be their error. At 400 °C that gas's vapour pressure is about 1e-16 Pa in rev-vdW-DF2, 1e-21 Pa in r²SCAN+rVV10, 1e-17 Pa in optB88-vdW and 1e-4 Pa in RPBE.", "rev-vdW-DF2": 325.0, "r²SCAN+rVV10": 275.0, "optB88-vdW": 275.0, "RPBE": 200.0}, {"member": "Rh(211)", "note": "With shared crowding, 250 K. The precursor's own deposition leaves 175 K of rev-vdW-DF2's window if its carbon can also become graphite with no barrier. At 275 °C rev-vdW-DF2 favours solid C after Rh(CH2CHCHCH2)Cp, by 1.10 eV an atom; and RhO2 after O2, by 0.46 eV an atom. The model keeps such atoms on top, for another dose to remove, so a real film may be less pure, or that solid. In the model all sites are alike, and each fragment and top has the best place that was found, so on this face every site can act as the step's edge, and the terraces have no paths of their own. As the precursor lands, a ligand already lets go of much of its hold on the metal, so its binding includes that, and its first barriers aren't those of the whole molecule. Whether a search finds such a form is partly chance, and can make similar precursors' binding differ by over 2 eV. The precursor's carbon has no sink in the model's main runs, so any that stays shuts the face, and limits the growth by assumption. A lack of deposition by the precursor alone, or a window's upper end, is therefore no sign that it's stable. In the other limit, if its carbon can also become graphite with no barrier, which may be too easy, the precursor alone first goes on depositing at 325 °C in rev-vdW-DF2. Only bare C atoms and chains become graphite, so any other fragments can jam the face, and delay that by over 100 K. RhO2 leaves as fast as its vapour pressure in the model allows at 350 to 425 °C in RPBE. That rate is an upper bound, and the pressure can be several powers of ten off, so any etching, onset or end of growth there is unsure. At 200 to 225 °C in rev-vdW-DF2; 225 to 250 °C in r²SCAN+rVV10; 225 °C in optB88-vdW; 50 °C in RPBE the cycles don't settle, but swing, and their mean is given. Such swings need the model's uniform layer, and may not be real. Near or below the simulated amounts of O*, DFT's layers rebuild the face or react, so their saturation is unsure, and a real face may go on reacting.", "rev-vdW-DF2": 275.0, "r²SCAN+rVV10": 275.0, "optB88-vdW": 250.0, "RPBE": 300.0}]}]}